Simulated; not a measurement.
{"formula": "BaLa2RuO7", "space_group": "P2_1/c", "property": "Bader charges", "method": {"name": "r²SCAN, with Bader's analysis of the density", "program": "our DFT code", "known_error": "In our tests on over 100 crystals, our DFT code's and VASP's mean charges of an element differed by 0.01 e in the median, and by about 0.3 e at most, in perchlorates, where our DFT code's match a calculation with all the electrons."}, "notes": ["Sites are numbered by element in the order of the structure's list, and are given only where an element's atoms differ by 0.05 e or more.", "A Bader charge is not an oxidation state: in a salt it's usually smaller, and in an alloy it also counts how the atoms share the space.", "Our own script averages the atoms' charges, and gives any maximum of the density on a bond between two like atoms of a non-metal or metalloid to those atoms.", "The remaining notes are on the crystal's structure and ground state.", "r²SCAN can choose the wrong magnetic order, or give one to a crystal that really has none."], "caution": "The crystal's structure or ground state is in some doubt; see the notes after the results.", "values": {"mean_charges_e": {"Ba": 1.6, "La": 2.17, "Ru": 2.21, "O": -1.16}, "charges_of_unlike_sites_e": {"O1": -1.07, "O2": -1.12, "O3": -1.18, "O4": -1.19, "O5": -1.14, "O6": -1.12, "O7": -1.31}, "mean_basin_volumes_Å3": {"Ba": 22.4, "La": 17.7, "Ru": 9.2, "O": 13.0}}, "structure": {"cell": {"a": 8.771, "b": 5.803, "c": 12.829, "beta": 104.35}, "sites": [["Ba", "4e", 0.0132, 0.0226, 0.3629], ["La", "4e", 0.3008, 0.5166, 0.4203], ["La", "4e", 0.4326, 0.0071, 0.634], ["Ru", "4e", 0.2195, 0.0276, 0.1618], ["O", "4e", 0.0035, 0.0211, 0.154], ["O", "4e", 0.1918, 0.2416, 0.0446], ["O", "4e", 0.2042, 0.7393, 0.5641], ["O", "4e", 0.2438, 0.202, 0.7554], ["O", "4e", 0.2625, 0.6648, 0.7865], ["O", "4e", 0.442, 0.0405, 0.1741], ["O", "4e", 0.491, 0.2347, 0.4924]], "relaxed_in": "r²SCAN", "starting_structure": "a guess, made by putting other elements into another crystal's structure, and relaxing or resizing it with learned potentials"}, "ground_state": {"method": "r²SCAN", "program": "our DFT code", "energy_above_hull_meV_per_atom": 0, "magnetic_order": "antiferromagnetic"}, "notes_on_the_results": {"notes": ["The remaining notes are on the crystal's structure and ground state.", "Without a U, the gap in r²SCAN of a compound with moments on an open d shell can be several times too narrow.", "The ground state leaves out spin–orbit coupling, which is strong on Ru, and can change or remove the moments, and with them the order and any gap."]}, "run_times": {"this_property": ["Our DFT code, r²SCAN single point with Bader charges (88 atoms, 72 k-points, spin-polarised): 8.4 min on 32 vCPUs (AMD EPYC)."]}}